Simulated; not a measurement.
{"series": "Covers on the 1.10 nm (100) film of Mo (bcc)", "what_changes": "the element on its upper face, at 10.1 atoms per nm²", "about": "These values are gathered from the members' own records, and the series may have further members that aren't given here. A pair of members is compared in the methods that have both. The methods disagree on it if two put it in opposite orders, each by more than any stated margin, and it's otherwise too close to tell if one is within that margin. Signs are counted likewise. A percentage is null where the mean size is within the margin. Agreement between methods doesn't show that they're right.", "quantities": [{"quantity": "the change in the ballistic conductance along [001], in % of the bare film's", "methods_and_checks": ["Plane-wave DFT in VASP, for perfect, free-standing cuts through the crystal, relaxed in r²SCAN, and scaled to each other method's lattice. The cover has one atom in each repeat of the bare film, or 10.1 per nm². It's perfectly ordered, so it changes the bands but scatters nothing. Its atoms lie 3.2 Å apart, in rows that are 3.2 Å apart and run at 0° to [001] and 45° to [011]. Sizes are nominal. The ballistic conductance counts the open channels at 300 K, and isn't a resistivity. It hasn't been checked against measurements."], "members": [{"member": "Cl", "note": "The largest moment in r²SCAN was 0.45 μB in the relaxation, and 0.00 μB in a final run from those moments, with a narrower smearing and denser k-points, so the moments are unsure. Cl atoms this close in their rows probably repel one another, so they bind more weakly than in a sparser cover, and their overlap may be much of the change in conductance. In r²SCAN a start from larger moments didn't settle or gave no result. Of the bare film. It has moments in r²SCAN, unlike the bulk in these runs. r²SCAN tends to overestimate a metal's moments, so they may be too large or spurious. Of the bare film. The methods differ by over half on the largest moment, which is part of their spread.", "r²SCAN": -4.0, "PBEsol": -16.0, "RPBE": -16.0}, {"member": "F", "note": "The largest moment in r²SCAN was 0.49 μB in the relaxation, and 0.00 μB in a final run from those moments, with a narrower smearing and denser k-points, so the moments are unsure. In r²SCAN a start from larger moments didn't settle or gave no result. Of the bare film. It has moments in r²SCAN, unlike the bulk in these runs. r²SCAN tends to overestimate a metal's moments, so they may be too large or spurious. Of the bare film. The methods differ by over half on the largest moment, which is part of their spread.", "r²SCAN": 5.0, "PBEsol": -14.0, "RPBE": -11.0}, {"member": "H", "note": "Of the bare film. It has moments in r²SCAN, unlike the bulk in these runs. r²SCAN tends to overestimate a metal's moments, so they may be too large or spurious. Of the bare film. The methods differ by over half on the largest moment, which is part of their spread.", "r²SCAN": -2.0, "PBEsol": -12.0, "RPBE": -13.0}, {"member": "N", "note": "It has moments in r²SCAN, unlike the bulk in these runs. r²SCAN tends to overestimate a metal's moments, so they may be too large or spurious. In r²SCAN two starts ended in different states of the spins. Of the bare film. The methods differ by over half on the largest moment, which is part of their spread.", "r²SCAN": -11.0, "PBEsol": -23.0, "RPBE": -23.0}], "agreement": {"margin": 3.0, "all methods": {"on_each_member's_sign": {"agree": 2, "disagree": 1, "too_close_to_tell": 1}, "on_each_pair's_order": {"agree": 3, "disagree": 0, "too_close_to_tell": 3}}, "PBEsol against r²SCAN": {"on_each_member's_sign": {"agree": 2, "disagree": 1, "too_close_to_tell": 1}, "on_each_pair's_order": {"agree": 3, "disagree": 0, "too_close_to_tell": 3}, "mean_difference": -13.2, "mean_absolute_difference_as_percent_of_the_mean_size": 240.9, "mean_absolute_difference_in_changes_between_members_as_percent_of_their_mean_size": 54.0}, "RPBE against r²SCAN": {"on_each_member's_sign": {"agree": 2, "disagree": 1, "too_close_to_tell": 1}, "on_each_pair's_order": {"agree": 4, "disagree": 0, "too_close_to_tell": 2}, "mean_difference": -12.8, "mean_absolute_difference_as_percent_of_the_mean_size": 231.8, "mean_absolute_difference_in_changes_between_members_as_percent_of_their_mean_size": 30.0}}}, {"quantity": "the change in the ballistic conductance along [011], in % of the bare film's", "methods_and_checks": ["Plane-wave DFT in VASP, for perfect, free-standing cuts through the crystal, relaxed in r²SCAN, and scaled to each other method's lattice. The cover has one atom in each repeat of the bare film, or 10.1 per nm². It's perfectly ordered, so it changes the bands but scatters nothing. Its atoms lie 3.2 Å apart, in rows that are 3.2 Å apart and run at 0° to [001] and 45° to [011]. Sizes are nominal. The ballistic conductance counts the open channels at 300 K, and isn't a resistivity. It hasn't been checked against measurements."], "members": [{"member": "Cl", "note": "The largest moment in r²SCAN was 0.45 μB in the relaxation, and 0.00 μB in a final run from those moments, with a narrower smearing and denser k-points, so the moments are unsure. Cl atoms this close in their rows probably repel one another, so they bind more weakly than in a sparser cover, and their overlap may be much of the change in conductance. In r²SCAN a start from larger moments didn't settle or gave no result. Of the bare film. It has moments in r²SCAN, unlike the bulk in these runs. r²SCAN tends to overestimate a metal's moments, so they may be too large or spurious. Of the bare film. The methods differ by over half on the largest moment, which is part of their spread.", "r²SCAN": -14.0, "PBEsol": -22.0, "RPBE": -23.0}, {"member": "F", "note": "The largest moment in r²SCAN was 0.49 μB in the relaxation, and 0.00 μB in a final run from those moments, with a narrower smearing and denser k-points, so the moments are unsure. In r²SCAN a start from larger moments didn't settle or gave no result. Of the bare film. It has moments in r²SCAN, unlike the bulk in these runs. r²SCAN tends to overestimate a metal's moments, so they may be too large or spurious. Of the bare film. The methods differ by over half on the largest moment, which is part of their spread.", "r²SCAN": -10.0, "PBEsol": -22.0, "RPBE": -21.0}, {"member": "H", "note": "Of the bare film. It has moments in r²SCAN, unlike the bulk in these runs. r²SCAN tends to overestimate a metal's moments, so they may be too large or spurious. Of the bare film. The methods differ by over half on the largest moment, which is part of their spread.", "r²SCAN": -11.0, "PBEsol": -18.0, "RPBE": -19.0}, {"member": "N", "note": "It has moments in r²SCAN, unlike the bulk in these runs. r²SCAN tends to overestimate a metal's moments, so they may be too large or spurious. In r²SCAN two starts ended in different states of the spins. Of the bare film. The methods differ by over half on the largest moment, which is part of their spread.", "r²SCAN": -14.0, "PBEsol": -24.0, "RPBE": -24.0}], "agreement": {"margin": 3.0, "all methods": {"on_each_member's_sign": {"agree": 4, "disagree": 0}, "on_each_pair's_order": {"agree": 0, "disagree": 0, "too_close_to_tell": 6}}, "PBEsol against r²SCAN": {"on_each_member's_sign": {"agree": 4, "disagree": 0}, "on_each_pair's_order": {"agree": 0, "disagree": 0, "too_close_to_tell": 6}, "mean_difference": -9.25, "mean_absolute_difference_as_percent_of_the_mean_size": 75.5, "mean_absolute_difference_in_changes_between_members_as_percent_of_their_mean_size": null}, "RPBE against r²SCAN": {"on_each_member's_sign": {"agree": 4, "disagree": 0}, "on_each_pair's_order": {"agree": 0, "disagree": 0, "too_close_to_tell": 6}, "mean_difference": -9.5, "mean_absolute_difference_as_percent_of_the_mean_size": 77.6, "mean_absolute_difference_in_changes_between_members_as_percent_of_their_mean_size": null}}}]}